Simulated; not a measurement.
{"reaction": "Mo(MeCp)(CO)(NO) + Si(OH)(CH3)(OSiH3)2 → MoH(OSi(CH3)(OSiH3)2)(MeCp)(CO)(NO)", "site": "Si(OH)(CH3)(OSiH3)2 stands for a silanol beside a methyl. The surface is a low-k SiOCH.", "fragment": "Mo(MeCp)(CO)(NO) is a fragment of the precursor Mo(MeCp)(CO)2(NO), and the cost of making it is left out.", "what": "Oxidative addition. It breaks H–O, and makes Mo–H and Mo–O.", "abbreviations": {"MeCp": "methylcyclopentadienyl, C6H7"}, "about": "In area-selective deposition, unwanted growth often starts at a few sites or flaws of the surface that should stay bare. This is one first reaction at such a site, of a precursor, a fragment of one, an inhibitor, a co-reactant or a by-product. The second reactant is a small molecule that stands for one site of a surface, and its other groups only cap the bonds that would go on into the solid. It's free in the gas, so it lacks the solid's stiffness, crowding and neighbouring sites, and a cap that bends round and binds can set a value or a trend. Each molecule is taken as a monomer, though some dimerise, as many of Al's do. The entropies and rates are those of two free molecules, so they don't give a chance of sticking to a surface. The reaction was listed by rule, so the same pair may react faster in another way, and its molecules may never have been made. A complex may be held by a cap, and needn't be the lowest. Formulas show which atoms were joined at the start, and no multiple bonds.", "method": {"program": "PySCF 2.15.1, in Gaussian basis sets with density fitting. Elements beyond Kr have scalar-relativistic core potentials, and lighter ones no relativity.", "search": "The learned potential OrbMol-v2 searched each molecule's shapes, conformers and spins. It sought the path from random guesses with the bonds half made, and by drawing the free molecules together, and followed each saddle down on both sides. Isomers of one complex are taken to interconvert freely.", "structures": "The lowest few forms of each molecule and the lowest path's saddles were relaxed in ωB97X-D3(BJ), in def2-TZVP with def2-SVP on C and H. So were that path's intermediates, and the reactants' complex and the deepest one where the potential binds them by over 34 kJ/mol, in one whole spin. That functional also gave the harmonic vibrations (by finite differences), the dipoles, the Mayer bond orders and the Hirshfeld charges, whose free atoms are spherical, spin-restricted Hartree–Fock ones.", "energies": "Single points on those structures in def2-TZVPD, with no counterpoise correction. ωB97M-V is the main method, and each molecule has the spin that is lowest in it. Open shells are unrestricted, and so is a singlet saddle, pair's complex or molecule with a partly filled d shell, where ωB97X-D3(BJ) finds that lower. Those states were tested for stability only in that functional, from which the others start. The d⁰ molecules of Cr, Ru and Os were tested too, unless a doubt says otherwise, but are taken as open shells only where all four functionals prefer that by 8 kJ/mol or more, since exact exchange favours it. Other singlet molecules are restricted and untested. r²SCAN has no exact exchange, and usually puts barriers too low. Spin–orbit coupling is left out, but for the levels of free O, OH and halogen atoms, which are from separate first-order PBE0 runs in our DFT code.", "thermal_terms": "Ideal gases at 1 bar, of rigid rotors with unscaled harmonic vibrations, each in one conformer. The entropy of modes under about 100 cm⁻¹ is damped by Grimme's formula. All the methods share these terms.", "rates": "Transition-state theory from the free reactants over each saddle, with Eckart's tunnelling. That is in series with their meeting, as hard spheres 5 Å across, and with the products' parting, by detailed balance with such a meeting (or for a single product, with its falling apart at kT/h). They're forward rates, in the limit of high pressure, with any complex in a steady state. An error of 10 kJ/mol changes one eightfold at 300 °C. The shared entropies' error can be tenfold too, and isn't in the spread."}, "known_errors": ["Against measurements on small molecules, ωB97M-V missed three of our five marks. Its reaction enthalpies are off by 7 kJ/mol on average (8%) in 27 cases with no transition metal, which passed, and by 20 (24%) in 14 with one, which missed. Its 16 rates of abstraction are off threefold on average, which passed. Its 12 other rates are off twentyfold, and their changes between like cases by 106%, which missed. The worst are its only two of transition metals: Ti(NMe2)4 with NH3 is ten million times too slow, for no known reason, and Fe(CO)4 with H2, which changes spin, 20,000 times too fast. Its 20 activation energies are off by 7 kJ/mol (42%), which missed. In that order CCSD(T), which lacks that Ti case, is off by 6%, 16%, elevenfold, eightfold and 21%. Four more cases have no calculated rate. Nearly all the rates are of silanes and germanes, and none is of Mo, W, Ru, Rh or Ir, nor of an exchange between centres, a silylation, an addition to an oxo or a transfer of O.", "In 47 random cases with a rate, most of them small, a separate search from other random starts gave one over ten times higher in 1 (2%), by 300,000 times, and over ten times lower in 2.", "DFT refines only the potential's lowest saddle for a stage, unless that fails. ", "No site's model was checked against a measurement on a surface. So a small difference between two sites may be chance."], "molecules": {"Mo(MeCp)(CO)(NO)": {"spin": "singlet", "other_spins_over_it_kJ_mol": {"triplet": {"ωB97M-V": 20.3, "PW6B95-D3(BJ)": 29.6, "PBE0-D3(BJ)": 20.4, "r²SCAN-D4": 22.7}}, "charges_e": ["Mo +0.43"], "dipole_D": 4.03, "symmetry_number": 1}, "Si(OH)(CH3)(OSiH3)2": {"spin": "singlet", "reacting_bonds": ["H–O 0.96 Å, order 0.93"], "dipole_D": 0.54, "symmetry_number": 1}, "MoH(OSi(CH3)(OSiH3)2)(MeCp)(CO)(NO)": {"spin": "singlet", "reacting_bonds": ["Mo–H 1.69 Å, order 0.76", "Mo–O 2.04 Å, order 0.71"], "charges_e": ["Mo +0.51"], "dipole_D": 4.38, "symmetry_number": 1}}, "the_parted_bond_in_the_product": "H–O 3.49 Å, order 0.00", "reaction_enthalpy_at_298_K_kJ_mol": {"ωB97M-V": -129.1, "PW6B95-D3(BJ)": -125.6, "PBE0-D3(BJ)": -121.1, "r²SCAN-D4": -135.4, "range": "14.3 kJ/mol, 11% of their mean size", "signs": "agree"}, "of_which_zero_point_kJ_mol": 0.3, "reaction_entropy_at_298_K_J_mol_K": -223.1, "ωB97M-V_reaction_free_energy_at_1_bar_kJ_mol": {"100 °C": -45.1, "200 °C": -21.7, "300 °C": 1.6, "400 °C": 24.9}, "paths": [{"whole_spin": "singlet", "tries": 408, "path": "The lowest found. A lower one may exist.", "stages": [{"saddle_between": "the reactants' complex and the product, by descents on the potential, whose saddle is like this one", "imaginary_mode_cm-1": "1347i", "enthalpy_over_the_free_reactants_at_298_K_kJ_mol": {"ωB97M-V": -33.5, "PW6B95-D3(BJ)": -41.3, "PBE0-D3(BJ)": -45.9, "r²SCAN-D4": -58.6, "range": "25.1 kJ/mol, 56% of their mean size", "signs": "agree"}, "of_which_zero_point_kJ_mol": -5.3, "entropy_at_298_K_J_mol_K": -220.9, "parting": ["H–O 1.37 Å, order 0.27"], "forming": ["Mo–H 1.75 Å, order 0.46", "Mo–O 2.15 Å, order 0.46"], "other_bonds_between_the_two": ["C–H 1.72 Å, order 0.21"], "charge_on_the_first_reactants_atoms_e": 0.21, "structure_Å": "Mo 0.00 0.00 0.00; C -1.74 2.64 1.35; H -1.68 3.15 0.37; H -1.78 3.40 2.14; H -2.68 2.06 1.38; C -0.56 1.74 1.56; C 0.76 1.96 1.08; H 1.10 2.83 0.52; C 1.57 0.85 1.49; H 2.64 0.74 1.30; C 0.75 -0.05 2.20; H 1.06 -1.00 2.65; C -0.58 0.49 2.24; H -1.44 0.04 2.72; C 1.35 -0.13 -1.39; O 2.19 -0.20 -2.17; N -0.39 -1.72 -0.16; O -0.60 -2.87 -0.16; C -4.17 1.32 -2.06; H -3.87 1.65 -3.06; H -5.16 0.84 -2.13; H -4.27 2.22 -1.42; Si -2.92 0.16 -1.35; O -1.47 0.90 -1.27; H -0.24 0.45 -1.67; O -3.38 -0.28 0.16; Si -3.77 -1.66 0.96; H -5.04 -1.42 1.69; H -3.93 -2.80 0.03; H -2.71 -1.97 1.96; O -2.85 -1.20 -2.25; Si -1.96 -2.11 -3.28; H -2.40 -1.85 -4.67; H -0.52 -1.76 -3.16; H -2.16 -3.54 -2.96"}], "lowest_complexes_found": [{"what": "the reactants' complex", "enthalpy_over_the_free_reactants_at_298_K_kJ_mol": {"ωB97M-V": -174.1, "PW6B95-D3(BJ)": -168.7, "PBE0-D3(BJ)": -181.2, "r²SCAN-D4": -174.8, "range": "12.5 kJ/mol, 7% of their mean size", "signs": "agree"}, "entropy_at_298_K_J_mol_K": -225.0, "parting": ["H–O 0.97 Å, order 0.92"], "forming": ["Mo–H 3.89 Å, order 0.00", "Mo–O 4.17 Å, order 0.00"], "other_bonds_between_the_two": ["Mo–Si 2.49 Å, order 0.76", "Mo–H 1.72 Å, order 0.61"], "charge_on_the_first_reactants_atoms_e": 0.19}]}], "rates": {"°C": [100, 200, 300, 400], "log10_rate_constant_cm3_per_molecule_and_s": {"ωB97M-V": [-13.4, -14.3, -14.8, -15.2], "PW6B95-D3(BJ)": [-12.3, -13.4, -14.1, -14.6], "PBE0-D3(BJ)": [-11.6, -12.9, -13.7, -14.2], "r²SCAN-D4": [-10.1, -11.5, -12.5, -13.2], "range": [3.3, 2.8, 2.3, 2.0]}, "ωB97M-V_log10_chance_per_collision": [-3.7, -4.7, -5.3, -5.7], "ωB97M-V_limited_at_300_°C_by": "a saddle", "ωB97M-V_tunnelling_factor_at_the_highest_saddle": [1.0, 1.0, 1.0, 1.0]}, "doubts": ["Some of these results are doubtful; see the notes after them."], "notes_on_the_results": {"doubts": ["Its highest saddle lies below the free reactants in electronic energy, where transition-state theory overstates the rate. No barrier was sought on the way into the complex before it.", "The product's values are for its lowest isomer, whose new ligands are 138° apart. The path may end in a higher isomer that has them side by side, and no way between the two was sought."]}, "run_times": ["search over shapes, conformers and spins, with the learned potential OrbMol-v2, 2 runs (17 to 18 atoms): 96 to 109 s each on 4 vCPUs (AMD EPYC, Intel Xeon).", "ωB97X-D3(BJ) relaxations and vibrations, and single points in four functionals, in PySCF (18 atoms): 7,595 s on 16 vCPUs (AMD EPYC).", "ωB97X-D3(BJ) relaxations and vibrations, and single points in four functionals, in PySCF (17 atoms): 1,464 s on 8 vCPUs (AMD EPYC).", "search over shapes, conformers and spins, with the learned potential OrbMol-v2 (35 atoms): 527 s on 16 vCPUs (AMD EPYC).", "ωB97X-D3(BJ) relaxations and vibrations, and single points in four functionals, in PySCF (35 atoms): 24,230 s on 32 vCPUs (AMD EPYC).", "search for a reaction's path, with the learned potential OrbMol-v2, 3 runs (35 atoms): 1,400 to 3,188 s each on 16 vCPUs (AMD EPYC, Intel Xeon).", "ωB97X-D3(BJ) saddle search and vibrations, and single points in four functionals, in PySCF (35 atoms): 10,349 s on 32 vCPUs (Intel Xeon).", "ωB97X-D3(BJ) relaxation of a complex, its vibrations, and single points in four functionals, in PySCF (35 atoms): 13,129 s on 32 vCPUs (Intel Xeon)."]}